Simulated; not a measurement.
{"material": "Pmc2₁ AlInN₂(110) [wurtzite (10-10)] on Pc Ag₂ZnSiO₄(010)", "family": "junctions of semiconductors and insulators", "design": {"substrate": "Ag2ZnSiO4", "film": "AlInN2", "fit": 1}, "method": "One abrupt interface between two stoichiometric slabs in vacuum, at 0 K, with the film strained to the substrate. Indices are on the axes of each space group's standard setting. Each crystal was relaxed beforehand in r²SCAN+rVV10 in VASP. The learned potential PET-MAD ranked its faces and endings, and with D3 chose the arrangement, and but for magnetic metals and some other magnets set the film's thinning and inner displacements and each slab's far face, which DFT holds as they are. r²SCAN+rVV10 in our DFT code (PAW, 480 eV, dipole correction) relaxed up to 6 Å on each side of the interface, and the same atoms of each slab alone, for up to three pairs of endings. The values are those of the pair with the highest work of separation less the cost of its two cuts, which is the potential's less what the bare slabs gain in DFT. Band edges are those of the unstrained bulk crystals in HSE06, plus any spin–orbit shift from r²SCAN in VASP, lined up by the atoms' potentials in each slab's middle, and followed to the interface along any field there.", "check_against_measurements": {"summary": "The valence offsets were compared with published measurements on 103 pairs, whatever face was measured, and the conduction offsets on 40, many of them derived from measured gaps. They were 0.91 and 0.93 eV off (root mean square). Half of the valence offsets were within 0.38 eV, but 19 missed by over 1 eV, and the worst by 3.9 eV. Sorted afterwards, those with a face that is said to be made neutral by a partly filled plane, or with a warning of a field, did no better than predicting no change, and those with a gap of over 6 eV were about 1.2 eV off. The work and the dipole are unchecked. About a fifth of the library was added after this comparison: most of its magnets, ordered alloys and semimetals, every crystal of over 24 atoms, and those with Pr, Nd or a noble gas.", "properties": {"valence offset": {"bar": "missed, with a mean error in a change of 0.92 eV, against a bar of 0.35 and 1.76 for predicting no change", "least_change_taken_as_resolved": "0.95 eV"}, "conduction offset": {"bar": "missed, with a mean error in a change of 0.70 eV, against a bar of 0.35 and 1.42 for predicting no change", "least_change_taken_as_resolved": "0.95 eV"}}}, "warnings": ["AlInN₂ is a small ordered cell, which stands for a crystal whose mixed atoms are usually disordered. Its gap and band edges may differ from a random one's by a few tenths of an eV.", "Nothing tests how far the two crystals would react in time, or whether this interface could be grown. Other faces, endings or oxygen contents can give very different values."], "substrate": {"formula": "Ag2ZnSiO4", "space_group": "Pc", "lattice_lengths_A": [5.418, 5.459, 8.739], "face": "(010)", "cells_in_the_ending": 1, "outer_planes_before_relaxing": "AgZnO, O at 0.3 Å, AgSiO at 0.8 Å, O at 1.4 Å", "on_the_relaxed_bare_face": "each element's outermost atom lies at a depth of 0.0 Å for O, 0.4 Å for Ag, 0.7 Å for Zn and 0.8 Å for Si", "hse06_gap_eV": 2.18, "r2scan_rvv10_gap_without_spin_orbit_coupling_eV": 0.99, "spin_orbit_coupling_included": true, "bare_ionisation_energy_eV": 6.98, "bare_electron_affinity_eV": 4.8}, "film": {"formula": "AlInN2", "space_group": "Pmc2_1", "lattice_lengths_A": [3.288, 5.762, 5.368], "face": "(110)", "cells_in_the_ending": 1, "outer_planes_before_relaxing": "AlInN₂, AlInN₂ at 1.0 Å, AlInN₂ at 2.9 Å", "on_the_relaxed_bare_face": "each element's outermost atom lies at a depth of 0.0 Å for N, 0.1 Å for In and 0.3 Å for Al", "note": "The lattice lengths are the unstrained crystal's, and the bare levels the strained film's.", "hse06_gap_eV": 2.51, "r2scan_rvv10_gap_without_spin_orbit_coupling_eV": 1.75, "spin_orbit_coupling_included": true, "bare_ionisation_energy_eV": 6.09, "bare_electron_affinity_eV": 3.58}, "fit": "1 cell of AlInN₂(110) on 1 of Ag₂ZnSiO₄(010), with [001] along [100], in 37.6 Å² and 136 atoms; the film is strained by +4.9% and +0.8% in the plane and −2.2% along its normal", "values": {"valence_offset_eV": 0.51, "conduction_offset_eV": 0.85, "work_of_separation_J_per_m2": 2.51, "shortest_distance_across_A": 1.8, "interface_dipole_eV": -0.38, "alignment": "staggered (type II), with the lower conduction edge in Ag₂ZnSiO₄ and the higher valence edge in AlInN₂"}, "standard_errors": {}, "definitions": {"valence_offset_eV": "The film's valence edge less the substrate's.", "conduction_offset_eV": "The film's conduction edge less the substrate's.", "work_of_separation_J_per_m2": "The energy to part the interface into two relaxed slabs, with the film still strained.", "shortest_distance_across_A": "The shortest distance between an atom of the substrate and one of the film.", "interface_dipole_eV": "How far joining raises the film's levels against the substrate's, from where a common vacuum level puts them."}, "search": ["the learned potential PET-MAD, with D3's dispersion, relaxed 32 placings, and has a work of separation of 2.48 J/m² for this one", "Ag₂ZnSiO₄ ends, before relaxing and in one cell of its face, in AgZnO, O at 0.3 Å, AgSiO at 0.8 Å, O at 1.4 Å", "AlInN₂ ends, before relaxing and in one cell of its face, in AlInN₂, AlInN₂ at 1.0 Å, AlInN₂ at 2.9 Å", "AlInN₂'s indices are on its ordered cell's axes, and its (110) is the (10-10) face of its parent wurtzite"], "other_endings": [], "bonding": "shortest distance across 1.80 Å (Al–O, the film's atom first); contacts within 1.17 times their covalent radii and 0.7 Å of both atoms' shortest: Al–O 2.7 per nm² at 1.80 Å, N–Zn 2.7 per nm² at 1.98 Å, N–Ag 2.7 per nm² at 2.15 Å, In–O 2.7 per nm² at 2.20 Å", "structure": {"cell_A": [[5.418, 0.0, 0.0], [-0.117, 6.947, 0.0], [0.0, 0.0, 60.48]], "symbols": "O Zn Ag O O Ag Si O O Si Ag O O Ag Zn O O Zn Ag O O Ag Si O O Si Ag O O Ag Zn O O Zn Ag O O Ag Si O O Si Ag O O Ag Zn O O Zn Ag O O Ag Si O O Si Ag O O Ag Zn O O Zn Ag O O Ag Si O O Si Ag O O Ag Zn O N In Al N N Al In N N In Al N N Al In N N In Al N N Al In N N In Al N N Al In N N In Al N N Al In N N In Al N N Al In N N In Al N N Al In N", "substrate_atoms": 80, "positions_from_the_learned_potential_A": [[2.25, 6.5, 7.72], [0.16, 3.64, 8.45], [0.22, 0.05, 8.19], [1.98, 3.81, 8.08], [4.33, 5.03, 8.46], [2.63, 1.66, 8.22], [2.71, 5.21, 8.57], [4.94, 2.0, 9.18], [2.27, 5.39, 10.17], [-0.01, 1.7, 10.73], [-0.05, 5.24, 10.89], [1.58, 1.45, 10.84], [4.6, 0.39, 11.27], [2.7, 3.42, 11.26], [2.59, 6.92, 11.32], [5.01, 3.04, 11.6], [2.24, 6.5, 13.21], [-0.03, 3.46, 13.46], [-0.05, 6.92, 13.5], [1.87, 3.85, 13.53], [4.27, 4.94, 13.99], [2.66, 1.72, 14.0], [2.66, 5.18, 14.09], [4.98, 1.95, 14.61], [2.21, 5.43, 15.64], [0.01, 1.7, 16.17], [5.31, 5.2, 16.25], [1.62, 1.47, 16.27], [4.64, 0.38, 16.73], [2.72, 3.45, 16.75], [2.62, 6.93, 16.8], [5.01, 3.03, 17.05], [2.24, 6.5, 18.67], [-0.03, 3.46, 18.92], [-0.05, 6.92, 18.96], [1.87, 3.85, 18.99], [4.27, 4.94, 19.44], [2.66, 1.72, 19.46], [2.66, 5.18, 19.55], [4.98, 1.95, 20.07], [2.21, 5.43, 21.1], [0.01, 1.7, 21.63], [5.31, 5.2, 21.71], [1.62, 1.47, 21.73], [4.64, 0.38, 22.19], [2.72, 3.45, 22.21], [2.62, 6.93, 22.26], [5.01, 3.03, 22.51], [2.24, 6.5, 24.13], [-0.03, 3.46, 24.37], [-0.05, 6.92, 24.42], [1.87, 3.85, 24.45], [4.27, 4.94, 24.9], [2.66, 1.72, 24.92], [2.66, 5.18, 25.01], [4.98, 1.95, 25.53], [2.21, 5.43, 26.56], [0.01, 1.7, 27.09], [5.31, 5.2, 27.17], [1.62, 1.47, 27.19], [4.64, 0.38, 27.64], [2.72, 3.45, 27.67], [2.62, 6.93, 27.72], [5.01, 3.03, 27.97], [2.18, 6.45, 29.53], [5.35, 3.43, 29.85], [0.02, 0.04, 29.9], [1.84, 3.82, 29.94], [4.23, 4.94, 30.36], [2.63, 1.67, 30.37], [2.61, 5.16, 30.44], [4.94, 1.99, 31.11], [2.14, 5.5, 31.97], [0.09, 1.67, 32.6], [5.19, 5.04, 32.57], [1.69, 1.43, 32.6], [4.73, 0.32, 33.19], [2.49, 3.83, 33.35], [2.51, 6.87, 33.34], [5.19, 2.95, 33.59], [-0.08, 5.29, 52.64], [1.97, 5.21, 52.69], [2.0, 1.66, 52.5], [0.26, 1.5, 52.76], [2.97, 0.12, 52.11], [4.89, 0.01, 51.99], [4.85, 3.31, 52.07], [2.66, 3.3, 51.92], [5.34, 0.08, 50.06], [2.01, 6.91, 50.02], [2.06, 3.37, 50.03], [0.17, 3.23, 49.99], [2.9, 1.83, 49.29], [4.81, 1.71, 49.18], [4.79, 5.07, 49.21], [2.57, 5.0, 49.14], [5.31, 1.77, 47.33], [2.1, 1.69, 47.3], [2.03, 5.08, 47.28], [0.13, 4.97, 47.19], [2.86, 3.54, 46.5], [4.76, 3.41, 46.39], [4.72, 6.8, 46.37], [2.52, 6.73, 46.35], [5.28, 3.48, 44.53], [2.07, 3.39, 44.51], [2.0, 6.79, 44.49], [0.1, 6.68, 44.39], [2.83, 5.25, 43.7], [4.74, 5.12, 43.6], [4.81, 1.56, 43.58], [2.61, 1.49, 43.55], [5.25, 5.18, 41.74], [2.04, 5.1, 41.72], [2.09, 1.55, 41.69], [0.19, 1.43, 41.6], [2.92, 0.01, 40.91], [4.71, 6.83, 40.81], [4.78, 3.27, 40.79], [2.58, 3.2, 40.76], [5.23, 6.89, 38.95], [2.03, 6.82, 38.91], [2.07, 3.25, 38.91], [0.17, 3.15, 38.81], [2.9, 1.73, 38.11], [4.8, 1.59, 38.05], [4.76, 4.97, 38.0], [2.56, 4.9, 38.0], [5.37, 1.65, 36.22], [2.14, 1.61, 36.09], [2.07, 4.95, 36.13], [0.16, 4.84, 35.96], [2.93, 3.45, 35.4], [4.77, 3.23, 35.31], [4.75, 6.72, 35.32], [2.58, 6.6, 35.3]], "relaxed_positions_A": [[2.25, 6.5, 7.72], [0.16, 3.64, 8.45], [0.22, 0.05, 8.19], [1.98, 3.81, 8.08], [4.33, 5.03, 8.46], [2.63, 1.66, 8.22], [2.71, 5.21, 8.57], [4.94, 2.0, 9.18], [2.27, 5.39, 10.17], [-0.01, 1.7, 10.73], [-0.05, 5.24, 10.89], [1.58, 1.45, 10.84], [4.6, 0.39, 11.27], [2.7, 3.42, 11.26], [2.59, 6.92, 11.32], [5.01, 3.04, 11.6], [2.24, 6.5, 13.21], [-0.03, 3.46, 13.46], [-0.05, 6.92, 13.5], [1.87, 3.85, 13.53], [4.27, 4.94, 13.99], [2.66, 1.72, 14.0], [2.66, 5.18, 14.09], [4.98, 1.95, 14.61], [2.21, 5.43, 15.64], [0.01, 1.7, 16.17], [5.31, 5.2, 16.25], [1.62, 1.47, 16.27], [4.64, 0.38, 16.73], [2.72, 3.45, 16.75], [2.62, 6.93, 16.8], [5.01, 3.03, 17.05], [2.24, 6.5, 18.67], [-0.03, 3.46, 18.92], [-0.05, 6.92, 18.96], [1.87, 3.85, 18.99], [4.27, 4.94, 19.44], [2.66, 1.72, 19.46], [2.66, 5.18, 19.55], [4.98, 1.95, 20.07], [2.21, 5.43, 21.1], [0.01, 1.7, 21.63], [5.31, 5.2, 21.71], [1.62, 1.47, 21.73], [4.64, 0.38, 22.19], [2.72, 3.45, 22.21], [2.62, 6.93, 22.26], [5.01, 3.03, 22.51], [2.24, 6.5, 24.13], [-0.03, 3.46, 24.37], [-0.05, 6.92, 24.42], [1.87, 3.85, 24.45], [4.27, 4.94, 24.9], [2.66, 1.72, 24.92], [2.66, 5.18, 25.01], [4.98, 1.95, 25.53], [2.21, 5.43, 26.56], [0.01, 1.7, 27.09], [5.31, 5.2, 27.17], [1.62, 1.47, 27.19], [4.64, 0.38, 27.64], [2.72, 3.45, 27.67], [2.62, 6.93, 27.72], [5.01, 3.03, 27.97], [2.18, 6.48, 29.54], [5.35, 3.42, 29.85], [0.02, 0.02, 29.91], [1.83, 3.83, 29.91], [4.22, 4.94, 30.33], [2.64, 1.69, 30.41], [2.61, 5.18, 30.43], [4.95, 1.98, 31.1], [2.14, 5.5, 31.96], [0.09, 1.66, 32.61], [5.21, 5.03, 32.55], [1.69, 1.43, 32.59], [4.73, 0.32, 33.19], [2.51, 3.82, 33.32], [2.5, 6.86, 33.35], [5.19, 2.94, 33.58], [-0.08, 5.28, 52.65], [1.97, 5.2, 52.7], [2.01, 1.65, 52.5], [0.26, 1.49, 52.76], [2.98, 0.11, 52.12], [4.89, -0.0, 52.0], [4.85, 3.3, 52.08], [2.66, 3.3, 51.93], [5.35, 0.08, 50.07], [2.02, 6.9, 50.03], [2.06, 3.36, 50.04], [0.18, 3.22, 50.0], [2.9, 1.82, 49.3], [4.81, 1.71, 49.19], [4.79, 5.06, 49.21], [2.58, 5.0, 49.15], [5.31, 1.76, 47.34], [2.1, 1.68, 47.31], [2.03, 5.07, 47.29], [0.14, 4.96, 47.19], [2.87, 3.53, 46.5], [4.77, 3.41, 46.4], [4.73, 6.79, 46.38], [2.53, 6.72, 46.35], [5.28, 3.47, 44.54], [2.07, 3.39, 44.52], [2.0, 6.78, 44.5], [0.11, 6.67, 44.4], [2.84, 5.24, 43.71], [4.74, 5.11, 43.61], [4.81, 1.55, 43.59], [2.61, 1.48, 43.56], [5.25, 5.18, 41.75], [2.04, 5.09, 41.72], [2.09, 1.54, 41.7], [0.2, 1.43, 41.61], [2.93, -0.0, 40.92], [4.71, 6.82, 40.82], [4.79, 3.26, 40.79], [2.59, 3.19, 40.77], [5.23, 6.89, 38.95], [2.03, 6.82, 38.91], [2.07, 3.25, 38.92], [0.17, 3.14, 38.81], [2.91, 1.73, 38.12], [4.8, 1.59, 38.05], [4.76, 4.96, 38.0], [2.56, 4.89, 38.0], [5.37, 1.65, 36.22], [2.13, 1.62, 36.09], [2.07, 4.95, 36.12], [0.16, 4.84, 35.95], [2.93, 3.45, 35.39], [4.77, 3.23, 35.31], [4.74, 6.71, 35.32], [2.58, 6.6, 35.31]], "largest_force_eV_per_A": 0.057}, "run_times": ["structure search with the learned potential PET-MAD and D3 (136 atoms): 266 s on 16 vCPUs (AMD EPYC).", "r²SCAN+rVV10 potentials and edges of a bulk crystal in our DFT code, 2 runs (8 to 16 atoms): 5 to 14 s each on 16 vCPUs (AMD EPYC, Intel Xeon).", "HSE06 band edges of a bulk crystal in our DFT code, 2 runs (8 to 16 atoms): 9 to 18 s each on 16 vCPUs (AMD EPYC).", "r²SCAN+rVV10 relaxation of a slab in our DFT code, 3 runs (56 to 136 atoms): 48 to 238 s each on 16 vCPUs (AMD EPYC, Intel Xeon).", "r²SCAN+rVV10 single point of a slab in our DFT code, 3 runs (56 to 136 atoms): 23 to 201 s each on 16 vCPUs (AMD EPYC, Intel Xeon)."]}